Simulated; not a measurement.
{"formula": "SrMgGe2O6", "space_group": "C2/c", "property": "phonon spectrum", "method": {"name": "harmonic phonons by finite displacements in r²SCAN", "program": "The DFT code for the forces and phonopy 4.13 for the interpolation, with our own scripts for the force constants and sums", "known_error": "In our tests of r²SCAN on insulators without moments, the highest optical frequency at Γ, without any longitudinal shift, was typically 1.3% from the measured one (91 crystals) and the entropy at 298 K 1.2% (62), with nine in ten within about 6 and 4%, but one soft polar mode was 30% too low."}, "notes": ["The force constants are from frozen waves at 6 distinct wavevectors, on a superlattice that is at least 10 Å across.", "The LO–TO splitting is from Born charges and ε∞ found by perturbation theory with r²SCAN.", "The optical frequencies at Γ are without the shift of the longitudinal modes.", "The sums over the modes are given whether or not the crystal survives to each temperature, and leave out anharmonicity and thermal expansion.", "An instability between the calculated wavevectors could be missed, as could a weak one to a uniform strain.", "The Debye temperature is that of a Debye spectrum with the same mean frequency, and can lie far from the usual one, which rests on the sound waves.", "The dispersion's lines are in the reciprocal axes of the conventional cell, and run from Γ up to the wave that doubles the primitive cell. A point with * is interpolated, which is least sure for the lowest branches, and can make a real mode imaginary. At ζ = 0 the longitudinal modes have their shift for that direction.", "Wavevectors q are in the reciprocal axes of the conventional cell.", "The remaining notes are on the crystal's structure and ground state.", "The gap in r²SCAN is typically 20 to 30% too narrow, by our tests."], "structure": {"cell": {"a": 10.225, "b": 9.265, "c": 5.49, "beta": 105.64}, "sites": [["Sr", "4e", 0, 0.1931, 0.25], ["Mg", "4e", 0, 0.5889, 0.25], ["Ge", "8f", 0.2191, 0.0969, 0.7906], ["O", "8f", 0.1065, 0.4176, 0.1294], ["O", "8f", 0.1426, 0.2599, 0.694], ["O", "8f", 0.1451, 0.0194, 0.0213]], "relaxed_in": "r²SCAN", "starting_structure": "a guess, made by putting other elements into another crystal's structure, and relaxing or resizing it with learned potentials"}, "values": {"has_imaginary_modes": false, "highest_frequency_cm-1": 893, "optical_frequencies_at_gamma_cm-1": [76, 96, 106, 124, 127, 136, 161, 163, 177, 177, 183, 190, 203, 215, 238, 238, 241, 243, 263, 265, 266, 275, 282, 291, 294, 310, 312, 314, 333, 338, 341, 374, 379, 393, 399, 405, 408, 414, 418, 436, 456, 476, 496, 503, 537, 704, 706, 756, 758, 777, 807, 817, 818, 825, 840, 841, 842], "highest_longitudinal_frequency_at_gamma_cm-1": 871, "frequencies_at_zone_boundary_cm-1": {"q = (1/2, 1/2, 0)": [60, 72, 79, 87, 109, 120, 121, 126, 138, 154, 156, 163, 181, 190, 205, 212, 216, 218, 226, 230, 238, 248, 263, 277, 279, 284, 295, 301, 312, 315, 325, 325, 347, 362, 367, 368, 378, 398, 412, 418, 423, 446, 448, 472, 474, 495, 513, 546, 705, 706, 759, 771, 796, 811, 815, 820, 831, 840, 842, 879], "q = (1, 0, 0)": [67, 89, 102, 102, 107, 114, 123, 126, 154, 158, 159, 167, 181, 191, 192, 204, 209, 227, 230, 241, 245, 248, 258, 261, 272, 273, 296, 300, 317, 324, 335, 339, 342, 346, 369, 372, 376, 385, 395, 421, 424, 436, 448, 466, 492, 496, 519, 548, 705, 706, 769, 776, 796, 798, 805, 810, 830, 836, 845, 893], "q = (1/2, 1/2, 1/2)": [77, 89, 98, 107, 119, 130, 134, 136, 137, 154, 155, 170, 183, 187, 201, 211, 225, 235, 235, 241, 247, 257, 262, 268, 272, 282, 282, 299, 307, 313, 317, 325, 335, 347, 355, 369, 374, 381, 399, 418, 443, 454, 454, 475, 492, 512, 520, 523, 742, 746, 760, 763, 796, 797, 822, 824, 826, 831, 840, 850], "q = (0, 0, 1/2)": [78, 78, 96, 96, 115, 115, 127, 127, 142, 142, 166, 166, 190, 190, 212, 212, 223, 223, 237, 237, 251, 251, 262, 262, 278, 278, 290, 290, 315, 315, 325, 325, 337, 337, 359, 359, 388, 388, 410, 410, 446, 446, 477, 477, 495, 495, 519, 519, 743, 743, 764, 764, 802, 802, 820, 820, 832, 832, 838, 838], "q = (1, 0, 1/2)": [96, 96, 105, 105, 135, 135, 135, 135, 147, 147, 175, 175, 186, 186, 196, 196, 225, 225, 227, 227, 241, 241, 272, 272, 285, 285, 302, 302, 308, 308, 317, 317, 340, 340, 364, 364, 393, 393, 398, 398, 430, 430, 473, 473, 489, 489, 534, 534, 744, 744, 758, 758, 795, 795, 822, 822, 831, 831, 850, 850]}, "dispersion_cm-1": {"(ζ, 0, 0)": {"ζ = 0": [0, 0, 0, 76, 106, 114, 124, 127, 136, 161, 163, 177, 177, 183, 191, 203, 230, 238, 238, 241, 243, 265, 266, 268, 275, 282, 291, 295, 310, 312, 321, 333, 338, 366, 374, 389, 393, 399, 405, 408, 418, 436, 436, 456, 476, 496, 525, 537, 704, 706, 756, 758, 807, 817, 818, 820, 840, 841, 842, 868], "ζ = 1/2*": [53, 61, 89, 90, 102, 116, 119, 132, 136, 159, 160, 164, 173, 191, 198, 205, 227, 228, 233, 235, 244, 249, 261, 273, 279, 283, 292, 295, 304, 318, 330, 338, 341, 361, 369, 378, 381, 394, 401, 414, 429, 432, 444, 461, 482, 495, 521, 544, 705, 706, 760, 770, 800, 804, 817, 822, 826, 839, 841, 884], "ζ = 1": [67, 89, 102, 102, 107, 114, 123, 126, 154, 158, 159, 167, 181, 191, 192, 204, 209, 227, 230, 241, 245, 248, 258, 261, 272, 273, 296, 300, 317, 324, 335, 339, 342, 346, 369, 372, 376, 385, 395, 421, 424, 436, 448, 466, 492, 496, 519, 548, 705, 706, 769, 776, 796, 798, 805, 810, 830, 836, 845, 893]}, "(0, ζ, 0)": {"ζ = 0": [0, 0, 0, 76, 96, 106, 124, 127, 136, 161, 166, 177, 183, 183, 190, 203, 215, 238, 238, 241, 243, 263, 266, 269, 275, 282, 294, 295, 312, 314, 317, 333, 338, 341, 379, 393, 399, 399, 408, 414, 418, 432, 456, 476, 496, 503, 505, 537, 704, 706, 756, 777, 780, 807, 818, 825, 839, 840, 842, 871], "ζ = 1/2*": [53, 67, 84, 98, 104, 107, 120, 125, 126, 158, 162, 171, 182, 194, 197, 214, 217, 219, 226, 232, 240, 240, 267, 271, 282, 291, 294, 299, 313, 315, 315, 334, 342, 352, 366, 374, 391, 394, 412, 417, 418, 444, 448, 471, 491, 497, 512, 546, 704, 705, 760, 778, 784, 808, 812, 817, 831, 838, 847, 882], "ζ = 1": [67, 89, 102, 102, 107, 114, 123, 126, 154, 158, 159, 167, 181, 191, 192, 204, 209, 227, 230, 241, 245, 248, 258, 261, 272, 273, 296, 300, 317, 324, 335, 339, 342, 346, 369, 372, 376, 385, 395, 421, 424, 436, 448, 466, 492, 496, 519, 548, 705, 706, 769, 776, 796, 798, 805, 810, 830, 836, 845, 893]}, "(0, 0, ζ)": {"ζ = 0": [0, 0, 0, 76, 96, 106, 124, 127, 136, 161, 163, 177, 177, 183, 198, 203, 215, 238, 241, 243, 244, 265, 266, 266, 275, 282, 291, 295, 310, 312, 333, 338, 341, 351, 374, 393, 398, 399, 405, 408, 418, 436, 456, 476, 489, 496, 506, 537, 706, 756, 758, 762, 801, 807, 817, 818, 839, 840, 841, 842], "ζ = 1/4*": [52, 53, 80, 85, 97, 124, 126, 128, 136, 154, 166, 169, 184, 185, 193, 212, 217, 229, 232, 242, 256, 259, 261, 269, 269, 284, 290, 296, 310, 311, 327, 339, 342, 353, 354, 372, 380, 399, 407, 415, 426, 453, 463, 485, 491, 495, 502, 534, 721, 751, 762, 763, 799, 810, 813, 822, 835, 836, 839, 841], "ζ = 1/2": [78, 78, 96, 96, 115, 115, 127, 127, 142, 142, 166, 166, 190, 190, 212, 212, 223, 223, 237, 237, 251, 251, 262, 262, 278, 278, 290, 290, 315, 315, 325, 325, 337, 337, 359, 359, 388, 388, 410, 410, 446, 446, 477, 477, 495, 495, 519, 519, 743, 743, 764, 764, 802, 802, 820, 820, 832, 832, 838, 838]}}, "density_of_states": {"bin_width_cm-1": 50, "percent_of_modes": [0, 5, 10, 9, 11, 11, 10, 8, 6, 6, 4, 0, 0, 0, 3, 5, 10, 1]}, "mean_frequency_cm-1": 384, "mean_frequency_by_element_cm-1": {"Sr": 144, "Mg": 314, "Ge": 298, "O": 464}, "debye_temperature_of_the_mean_frequency_K": 737, "widest_gap_cm-1": 156, "branch_groups": [{"branches": 48, "range_cm-1": [0, 548], "kinetic_energy_percent": {"O": 53, "Ge": 22, "Sr": 12, "Mg": 12}}, {"branches": 12, "range_cm-1": [704, 893], "kinetic_energy_percent": {"O": 88, "Ge": 12}}], "zero_point_energy_meV_per_atom": 71.4, "vibrational_free_energy_meV_per_atom": {"50 K": 71, "100 K": 70, "200 K": 61, "298 K": 46, "600 K": -37, "1000 K": -202}, "vibrational_entropy_J_per_K_mol_atoms": {"50 K": 1.0, "100 K": 4.3, "200 K": 12.0, "298 K": 18.6, "600 K": 33.3, "1000 K": 45.3}, "isochoric_heat_capacity_J_per_K_mol_atoms": {"50 K": 2.5, "100 K": 7.5, "200 K": 14.7, "298 K": 18.5, "600 K": 22.8, "1000 K": 24.1}, "isochoric_specific_heat_at_298_K_J_per_g_K": 0.524, "mean_on_site_force_constant_N_per_m": {"Sr": 129, "Mg": 154, "Ge": 583, "O": 257}, "rms_displacement_along_one_axis_at_298_K_Å": {"Sr": 0.082, "Mg": 0.076, "Ge": 0.066, "O": 0.085}, "rms_displacement_along_one_axis_at_0_K_Å": {"Sr": 0.04, "Mg": 0.05, "Ge": 0.035, "O": 0.056}, "rms_displacement_by_axis_at_298_K_Å": {"Sr": {"a": 0.095, "b": 0.072, "c": 0.081}, "Mg": {"a": 0.08, "b": 0.078, "c": 0.072}, "Ge": {"a": 0.062, "b": 0.069, "c": 0.067}, "O": {"a": 0.085, "b": 0.086, "c": 0.084}}}, "ground_state": {"method": "r²SCAN", "program": "dft", "energy_above_hull_meV_per_atom": 0, "magnetic_order": "none"}, "notes_on_the_results": {"notes": ["The zone's boundary is listed only where a wave doubles the cell. The softest mode there has 39% of its kinetic energy on Sr, 38% on Ge and 18% on O. Sr moves furthest."]}, "run_times": {"this_property": ["r²SCAN single point, 139 runs: from 8 s (20 atoms, 64 k-points) to 23 s (40 atoms, 32 k-points) on 16 vCPUs, summing to 40 min.", "r²SCAN DFPT permittivity and Born charges with their ground state (20 atoms, 40 k-points, further k-points of its own for the field's response): 22 s on 16 vCPUs (AMD EPYC).", "phonopy, phonon spectrum and thermal properties from given force constants (20 atoms): 7 s on 4 vCPUs (AMD EPYC).", "phonopy, phonon density of states from given force constants (20 atoms): 4 s on 4 vCPUs (AMD EPYC).", "phonopy, phonon dispersion from given force constants (20 atoms): 2 s on 4 vCPUs (AMD EPYC).", "Together these used 11 vCPU-hours."]}}